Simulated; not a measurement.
{"series": "Si at the Σ9 (221)[1-10] symmetric tilt boundary of fcc metals", "what_changes": "the host", "about": "These values are gathered from the members' own records, and the series may have further members that aren't given here. A pair of members is compared in the methods that have both. The methods disagree on it if two put it in opposite orders, each by more than any stated margin, and it's otherwise too close to tell if one is within that margin. Signs are counted likewise. A percentage is null where the mean size is within the margin. Agreement between methods doesn't show that they're right.", "quantities": [{"quantity": "segregation energy, in eV: the guest's lowest form at the boundary less its lowest in the bulk, so negative where it's bound", "methods_and_checks": ["r²SCAN relaxations, from a learned potential's search, with the other methods as single points on those structures, scaled to their own lattices. They're at 0 K, with one guest in a small periodic cell. In our tests on 14 cases in metals, twice the area moved the lowest segregation energy by 0.04 eV on average (6% of the mean size, and at most 0.20 eV), and the change in the work of separation by 0.05 eV on average (5% of the mean size, and at most 0.39 eV). Harder searches on other potentials found a form over 0.05 eV lower, in the bulk or at the boundary, in none of 40 random cases, and on the faces in 1 of 40. This sort missed its lab check, of segregation energies in metals. Differences between guests' enthalpies in one metal were off by 0.43 eV, or 139% of their measured size. The median of three of our higher-energy boundaries stood for a polycrystal. Ours is the lowest site's energy at 0 K, while a measurement is made hot, and averages over many sites."], "members": [{"member": "Cu", "r²SCAN": -0.22, "PBEsol": -0.23, "RPBE": -0.2}, {"member": "Rh", "r²SCAN": -0.55, "PBEsol": -0.56, "RPBE": -0.54}, {"member": "Ir", "r²SCAN": -0.71, "PBEsol": -0.59, "RPBE": -0.67}], "agreement": {"margin": 0.05, "all methods": {"on_each_member's_sign": {"agree": 3, "disagree": 0}, "on_each_pair's_order": {"agree": 2, "disagree": 0, "too_close_to_tell": 1}}, "PBEsol against r²SCAN": {"on_each_member's_sign": {"agree": 3, "disagree": 0}, "on_each_pair's_order": {"agree": 2, "disagree": 0, "too_close_to_tell": 1}, "mean_difference": 0.0333, "mean_absolute_difference_as_percent_of_the_mean_size": 9.5, "mean_absolute_difference_in_changes_between_members_as_percent_of_their_mean_size": 26.5}, "RPBE against r²SCAN": {"on_each_member's_sign": {"agree": 3, "disagree": 0}, "on_each_pair's_order": {"agree": 3, "disagree": 0}, "mean_difference": 0.0233, "mean_absolute_difference_as_percent_of_the_mean_size": 4.7, "mean_absolute_difference_in_changes_between_members_as_percent_of_their_mean_size": 6.1}}}, {"quantity": "change in the ideal work of separation, in eV for each guest, when the boundary is parted into two free faces, with the guest in its lowest form on or just under either face", "methods_and_checks": ["r²SCAN relaxations, from a learned potential's search, with the other methods as single points on those structures, scaled to their own lattices. They're at 0 K, with one guest in a small periodic cell. In our tests on 14 cases in metals, twice the area moved the lowest segregation energy by 0.04 eV on average (6% of the mean size, and at most 0.20 eV), and the change in the work of separation by 0.05 eV on average (5% of the mean size, and at most 0.39 eV). Harder searches on other potentials found a form over 0.05 eV lower, in the bulk or at the boundary, in none of 40 random cases, and on the faces in 1 of 40. This sort passed its lab check, of the sign of a guest's effect on cohesion in metals. Most of those measurements are loose, and the size of the change is unchecked."], "members": [{"member": "Cu", "r²SCAN": -0.2, "PBEsol": -0.13, "RPBE": -0.05}, {"member": "Rh", "note": "In r²SCAN, on the faces, the cell without the guest is magnetic, which may be an artefact.", "r²SCAN": -0.42, "PBEsol": -0.44, "RPBE": -0.3}, {"member": "Ir", "r²SCAN": -0.94, "PBEsol": -1.08, "RPBE": -0.8}], "agreement": {"margin": 0.05, "all methods": {"on_each_member's_sign": {"agree": 2, "disagree": 0, "too_close_to_tell": 1}, "on_each_pair's_order": {"agree": 3, "disagree": 0}}, "PBEsol against r²SCAN": {"on_each_member's_sign": {"agree": 3, "disagree": 0}, "on_each_pair's_order": {"agree": 3, "disagree": 0}, "mean_difference": -0.03, "mean_absolute_difference_as_percent_of_the_mean_size": 14.7, "mean_absolute_difference_in_changes_between_members_as_percent_of_their_mean_size": 28.4}, "RPBE against r²SCAN": {"on_each_member's_sign": {"agree": 2, "disagree": 0, "too_close_to_tell": 1}, "on_each_pair's_order": {"agree": 3, "disagree": 0}, "mean_difference": 0.137, "mean_absolute_difference_as_percent_of_the_mean_size": 26.3, "mean_absolute_difference_in_changes_between_members_as_percent_of_their_mean_size": 4.1}}}]}